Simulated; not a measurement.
{"reaction": "SiH(CH3)3 + SiH4 → SiH2(CH3)2 + SiH3CH3", "what": "Exchange of ligands in the gas: CH3 on Si changes places with H on the Si of SiH4.", "about": "One reaction of two uncharged molecules in the gas. The first is a precursor for atomic layer or chemical vapour deposition, a fragment of one or the product of its earlier exchanges, and the other a co-reactant, etchant, by-product or radical that it may meet. Such reactions run where doses overlap, and are only analogues of those on a surface. The reaction was listed by rule, so the same pair may react faster in another way, and its molecules may never have been made. Each is taken as a monomer, though some, such as BH3 and many of Al's, dimerise. Formulas show which atoms are joined, and no multiple bonds.", "method": {"program": "PySCF 2.15.1, in Gaussian basis sets with density fitting. Elements beyond Kr have scalar-relativistic core potentials, and lighter ones no relativity.", "search": "The learned potential OrbMol-v2 searched each molecule's shapes, conformers and spins. It sought the path from random guesses with the bonds half made, and by drawing the free molecules together, and followed each saddle down on both sides. Isomers of one complex are taken to interconvert freely.", "structures": "The lowest few forms of each molecule and the lowest path's saddles were relaxed in ωB97X-D3(BJ), in def2-TZVP with def2-SVP on C and H. So were that path's intermediates, and the reactants' complex and the deepest one where the potential binds them by over 34 kJ/mol, in one whole spin. That functional also gave the harmonic vibrations (by finite differences), the dipoles, the Mayer bond orders and the Hirshfeld charges, whose free atoms are spherical, spin-restricted Hartree–Fock ones.", "energies": "Single points on those structures in def2-TZVPD, with no counterpoise correction. ωB97M-V is the main method, and each molecule has the spin that is lowest in it. Open shells are unrestricted, and so is a singlet saddle, pair's complex or molecule with a partly filled d shell, where ωB97X-D3(BJ) finds that lower. Those states were tested for stability only in that functional, from which the others start. The d⁰ molecules of Cr, Ru and Os were tested too, unless a doubt says otherwise, but are taken as open shells only where all four functionals prefer that by 8 kJ/mol or more, since exact exchange favours it. Other singlet molecules are restricted and untested. r²SCAN has no exact exchange, and usually puts barriers too low. Spin–orbit coupling is left out, but for the levels of free O, OH and halogen atoms, which are from separate first-order PBE0 runs in our DFT code.", "CCSD(T)": "On restricted Hartree–Fock orbitals with a frozen core, in def2-TZVPP, plus MP2's change on going to def2-QZVPP. It isn't extrapolated to a complete basis. Transition metals' outer s and p shells, and the d shells of Ga to Br and In to I, are correlated in these valence bases with no counterpoise correction, which overbinds their saddles and complexes (by up to 26 kJ/mol, or 39%, in a few tests in MP2).", "thermal_terms": "Ideal gases at 1 bar, of rigid rotors with unscaled harmonic vibrations, each in one conformer. The entropy of modes under about 100 cm⁻¹ is damped by Grimme's formula. All the methods share these terms.", "rates": "Transition-state theory from the free reactants over each saddle, with Eckart's tunnelling. That is in series with their meeting, as hard spheres 5 Å across, and with the products' parting, by detailed balance with such a meeting (or for a single product, with its falling apart at kT/h). They're forward rates, in the limit of high pressure, with any complex in a steady state. An error of 10 kJ/mol changes one eightfold at 300 °C. The shared entropies' error can be tenfold too, and isn't in the spread."}, "known_errors": ["Against measurements on small molecules, ωB97M-V missed three of our five marks. Its reaction enthalpies are off by 7 kJ/mol on average (8%) in 27 cases with no transition metal, which passed, and by 20 (24%) in 14 with one, which missed. Its 16 rates of abstraction are off threefold on average, which passed. Its 12 other rates are off twentyfold, and their changes between like cases by 106%, which missed. The worst are its only two of transition metals: Ti(NMe2)4 with NH3 is ten million times too slow, for no known reason, and Fe(CO)4 with H2, which changes spin, 20,000 times too fast. Its 20 activation energies are off by 7 kJ/mol (42%), which missed. In that order CCSD(T), which lacks that Ti case, is off by 6%, 16%, elevenfold, eightfold and 21%. Four more cases have no calculated rate. Nearly all the rates are of silanes and germanes, and none is of Mo, W, Ru, Rh or Ir, nor of an exchange between centres, a silylation, an addition to an oxo or a transfer of O.", "In 47 random cases with a rate, most of them small, a separate search from other random starts gave one over ten times higher in 1 (2%), by 300,000 times, and over ten times lower in 2.", "DFT refines only the potential's lowest saddle for a stage, unless that fails. "], "molecules": {"SiH(CH3)3": {"spin": "singlet", "reacting_bonds": ["Si–C 1.87 Å, order 1.11"], "charges_e": ["Si +0.36"], "dipole_D": 0.64, "symmetry_number": 3}, "SiH4": {"spin": "singlet", "reacting_bonds": ["Si–H 1.48 Å, order 0.96"], "charges_e": ["Si +0.29"], "dipole_D": 0.0, "symmetry_number": 12}, "SiH2(CH3)2": {"spin": "singlet", "reacting_bonds": ["Si–H 1.49 Å, order 0.95"], "charges_e": ["Si +0.34"], "dipole_D": 0.83, "symmetry_number": 2}, "SiH3CH3": {"spin": "singlet", "reacting_bonds": ["Si–C 1.87 Å, order 1.10"], "charges_e": ["Si +0.31"], "dipole_D": 0.83, "symmetry_number": 3}}, "reaction_enthalpy_at_298_K_kJ_mol": {"ωB97M-V": 4.7, "PW6B95-D3(BJ)": 3.3, "PBE0-D3(BJ)": 3.8, "r²SCAN-D4": 4.3, "CCSD(T)": 4.8, "range": "1.5 kJ/mol, of values near zero", "signs": "agree"}, "of_which_zero_point_kJ_mol": 2.9, "reaction_entropy_at_298_K_J_mol_K": 16.8, "ωB97M-V_reaction_free_energy_at_1_bar_kJ_mol": {"100 °C": -1.5, "200 °C": -3.2, "300 °C": -4.8, "400 °C": -6.5}, "paths": [{"whole_spin": "singlet", "tries": 128, "path": "The lowest found. A lower one may exist.", "stages": [{"saddle_between": "the reactants' complex and the products' complex, by descents on the potential, whose saddle is like this one", "imaginary_mode_cm-1": "478i", "enthalpy_over_the_free_reactants_at_298_K_kJ_mol": {"ωB97M-V": 287.6, "PW6B95-D3(BJ)": 275.3, "PBE0-D3(BJ)": 270.1, "r²SCAN-D4": 275.5, "CCSD(T)": 296.1, "range": "26.0 kJ/mol, 9% of their mean size", "signs": "agree"}, "of_which_zero_point_kJ_mol": 11.1, "entropy_at_298_K_J_mol_K": -146.9, "parting": ["Si–C 2.16 Å, order 0.56", "Si–H 1.66 Å, order 0.46"], "forming": ["Si–H 1.70 Å, order 0.39", "Si–C 2.11 Å, order 0.60"], "other_bonds_between_the_two": ["Si–Si 2.61 Å, order 0.32"], "charge_on_the_first_reactants_atoms_e": 0.1, "structure_Å": "C 0.00 0.00 0.00; H 1.03 0.38 -0.08; H 0.01 -0.93 0.59; H -0.37 -0.27 -1.00; Si -1.20 1.26 0.70; H -2.49 0.52 0.43; C -2.06 1.39 2.67; H -2.54 0.44 2.92; H -2.75 2.00 2.08; H -1.95 1.98 3.60; C -1.40 2.86 -0.25; H -1.88 3.64 0.37; H -2.03 2.70 -1.13; H -0.42 3.25 -0.57; Si 0.03 1.31 3.00; H -0.36 0.51 4.22; H 1.15 0.46 2.51; H 0.09 2.02 1.50; H 0.45 2.62 3.58"}]}], "rates": {"°C": [100, 200, 300, 400], "log10_rate_constant_cm3_per_molecule_and_s": {"ωB97M-V": [-54.3, -45.7, -40.0, -36.1], "PW6B95-D3(BJ)": [-52.6, -44.3, -38.9, -35.1], "PBE0-D3(BJ)": [-51.9, -43.8, -38.4, -34.7], "r²SCAN-D4": [-52.6, -44.3, -38.9, -35.1], "CCSD(T)": [-55.5, -46.6, -40.8, -36.7], "range": [3.6, 2.8, 2.4, 2.0]}, "ωB97M-V_log10_chance_per_collision": [-45.0, -36.4, -30.8, -26.8], "ωB97M-V_limited_at_300_°C_by": "a saddle", "ωB97M-V_tunnelling_factor_at_the_highest_saddle": [1.2, 1.1, 1.1, 1.0]}, "run_times": ["search over shapes, conformers and spins, with the learned potential OrbMol-v2, 4 runs (5 to 14 atoms): 13 to 17 s each on 4 vCPUs (Intel Xeon).", "ωB97X-D3(BJ) relaxations and vibrations, and single points in four functionals, in PySCF, 4 runs (5 to 14 atoms): 24 to 213 s each on 4 vCPUs (AMD EPYC).", "search for a reaction's path, with the learned potential OrbMol-v2, 2 runs (19 atoms): 385 to 575 s each on 16 vCPUs (AMD EPYC, Intel Xeon).", "ωB97X-D3(BJ) saddle search and vibrations, and single points in four functionals, in PySCF (19 atoms): 470 s on 8 vCPUs (AMD EPYC).", "CCSD(T) in a triple-zeta basis, and MP2 in that and a quadruple-zeta one, in PySCF (19 atoms): 2,008 s on 16 vCPUs (AMD EPYC).", "CCSD(T) in a triple-zeta basis, and MP2 in that and a quadruple-zeta one, in PySCF, 2 runs (11 to 14 atoms): 155 to 525 s each on 8 vCPUs (Intel Xeon).", "CCSD(T) in a triple-zeta basis, and MP2 in that and a quadruple-zeta one, in PySCF, 2 runs (5 to 8 atoms): 38 to 39 s each on 4 vCPUs (AMD EPYC)."]}